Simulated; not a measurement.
{"material": "P4₂/mnm TiO₂(110) on F-43m InAs(110)", "family": "junctions of semiconductors and insulators", "design": {"substrate": "InAs", "film": "TiO2", "fit": 1}, "method": "One abrupt interface between two stoichiometric slabs in vacuum, at 0 K, with the film strained to the substrate. Indices are on the axes of each space group's standard setting. Each crystal was relaxed beforehand in r²SCAN+rVV10 in VASP. The learned potential PET-MAD ranked its faces and endings, and with D3 chose the arrangement, and but for magnetic metals and some other magnets set the film's thinning and inner displacements and each slab's far face, which DFT holds as they are. r²SCAN+rVV10 in our DFT code (PAW, 480 eV, dipole correction) relaxed up to 6 Å on each side of the interface, and the same atoms of each slab alone, for up to three pairs of endings. The values are those of the pair with the highest work of separation less the cost of its two cuts, which is the potential's less what the bare slabs gain in DFT. Band edges are those of the unstrained bulk crystals in HSE06, plus any spin–orbit shift from r²SCAN in VASP, lined up by the atoms' potentials in each slab's middle, and followed to the interface along any field there.", "check_against_measurements": {"summary": "The valence offsets were compared with published measurements on 103 pairs, whatever face was measured, and the conduction offsets on 40, many of them derived from measured gaps. They were 0.91 and 0.93 eV off (root mean square). Half of the valence offsets were within 0.38 eV, but 19 missed by over 1 eV, and the worst by 3.9 eV. Sorted afterwards, those with a face that is said to be made neutral by a partly filled plane, or with a warning of a field, did no better than predicting no change, and those with a gap of over 6 eV were about 1.2 eV off. The work and the dipole are unchecked. About a fifth of the library was added after this comparison: most of its magnets, ordered alloys and semimetals, every crystal of over 24 atoms, and those with Pr, Nd or a noble gas.", "properties": {"valence offset": {"bar": "missed, with a mean error in a change of 0.92 eV, against a bar of 0.35 and 1.76 for predicting no change", "least_change_taken_as_resolved": "0.95 eV"}, "conduction offset": {"bar": "missed, with a mean error in a change of 0.70 eV, against a bar of 0.35 and 1.42 for predicting no change", "least_change_taken_as_resolved": "0.95 eV"}}}, "known_limit": "Our DFT code often warns that a k-mesh, which is shifted off Γ, lacks the crystal's symmetry. For 107 bulk crystals with that warning, the HSE06 gaps were within 0.1 eV of VASP's. Its effect on the slabs is untested.", "warnings": ["Nothing tests how far the two crystals would react in time, or whether this interface could be grown. Other faces, endings or oxygen contents can give very different values."], "caution": "Some of these results are doubtful; see the notes after them.", "substrate": {"formula": "InAs", "space_group": "F-43m", "lattice_lengths_A": [6.088, 6.088, 6.088], "face": "(110)", "cells_in_the_ending": 1, "outer_planes_before_relaxing": "InAs, InAs at 2.2 Å", "on_the_relaxed_bare_face": "each element's outermost atom lies at a depth of 0.0 Å for As and 0.7 Å for In", "hse06_gap_eV": 0.29, "r2scan_rvv10_gap_without_spin_orbit_coupling_eV": 0.12, "spin_orbit_coupling_included": true, "bare_ionisation_energy_eV": 5.13, "bare_electron_affinity_eV": 4.84}, "film": {"formula": "TiO2", "space_group": "P4_2/mnm", "lattice_lengths_A": [4.587, 4.587, 2.957], "face": "(110)", "cells_in_the_ending": 1, "outer_planes_before_relaxing": "O, Ti₂O₂ at 1.3 Å, O at 2.5 Å", "on_the_relaxed_bare_face": "each element's outermost atom lies at a depth of 0.0 Å for O and 1.0 Å for Ti", "note": "The lattice lengths are the unstrained crystal's, and the bare levels the strained film's.", "hse06_gap_eV": 3.37, "r2scan_rvv10_gap_without_spin_orbit_coupling_eV": 2.21, "spin_orbit_coupling_included": false, "bare_ionisation_energy_eV": 8.03, "bare_electron_affinity_eV": 4.66}, "fit": "4 cells of TiO₂(110) on 3 of InAs(110), with [001] along [001], in 78.6 Å² and 210 atoms; the film is strained by +2.9% and −0.5% in the plane and −0.8% along its normal", "values": {"valence_offset_eV": -1.87, "conduction_offset_eV": 1.22, "work_of_separation_J_per_m2": 0.25, "shortest_distance_across_A": 1.79, "interface_dipole_eV": 1.03, "alignment": "straddling (type I), with the lower conduction edge in InAs and the higher valence edge in InAs"}, "standard_errors": {}, "definitions": {"valence_offset_eV": "The film's valence edge less the substrate's.", "conduction_offset_eV": "The film's conduction edge less the substrate's.", "work_of_separation_J_per_m2": "The energy to part the interface into two relaxed slabs, with the film still strained.", "shortest_distance_across_A": "The shortest distance between an atom of the substrate and one of the film.", "interface_dipole_eV": "How far joining raises the film's levels against the substrate's, from where a common vacuum level puts them."}, "search": ["the learned potential PET-MAD, with D3's dispersion, relaxed 32 placings, and has a work of separation of 0.60 J/m² for this one", "InAs ends, before relaxing and in one cell of its face, in InAs, InAs at 2.2 Å", "TiO₂ ends, before relaxing and in one cell of its face, in O, Ti₂O₂ at 1.3 Å, O at 2.5 Å"], "other_endings": [], "bonding": "shortest distance across 1.79 Å (O–As, the film's atom first); contacts within 1.17 times their covalent radii and 0.7 Å of both atoms' shortest: O–As 1.3 per nm² at 1.79 Å, O–In 1.3 per nm² at 2.13 Å, Ti–As 2.5 per nm² at 3.11 Å", "structure": {"cell_A": [[0.0, 6.088, 0.0], [-12.914, 0.0, 0.0], [0.0, 0.0, 56.0]], "symbols": "In As In As In As In As In As In As In As In As In As In As In As In As In As In As In As In As In As In As In As In As In As In As In As In As In As In As In As In As In As In As In As In As In As O Ti Ti O O O O Ti Ti O O O O Ti Ti O O O O Ti Ti O O O O Ti Ti O O O O Ti Ti O O O O Ti Ti O O O O Ti Ti O O O O Ti Ti O O O O Ti Ti O O O O Ti Ti O O O O Ti Ti O O O O Ti Ti O O O O Ti Ti O O O O Ti Ti O O O O Ti Ti O O O O Ti Ti O O O O Ti Ti O O O O Ti Ti O O O O Ti Ti O O O O Ti Ti O O O O Ti Ti O O O O Ti Ti O O O O Ti Ti O O O", "substrate_atoms": 66, "positions_from_the_learned_potential_A": [[-8.61, 0.43, 7.69], [-6.45, 1.72, 6.96], [-6.45, 3.03, 9.27], [-8.6, 4.55, 9.39], [-8.61, 0.02, 11.54], [-6.45, 1.55, 11.48], [-6.46, 3.04, 13.66], [-8.61, 4.57, 13.66], [-4.3, 6.09, 15.81], [-6.46, 1.52, 15.81], [-6.46, 3.04, 17.97], [-4.3, 4.57, 17.97], [-8.61, 0.0, 20.12], [-6.46, 1.52, 20.12], [-6.46, 3.04, 22.27], [-8.61, 4.57, 22.27], [-8.61, 6.04, 24.44], [-6.5, 1.55, 24.45], [-6.52, 2.98, 26.67], [-8.62, 4.57, 26.65], [-8.61, 0.22, 28.63], [-6.36, 1.65, 28.93], [-4.3, 0.43, 7.69], [-2.15, 1.72, 6.96], [-2.14, 3.03, 9.27], [-4.3, 4.55, 9.39], [-4.3, 0.02, 11.54], [-2.15, 1.55, 11.48], [-2.15, 3.04, 13.66], [-4.3, 4.57, 13.66], [-0.0, 6.09, 15.81], [-2.15, 1.52, 15.81], [-2.15, 3.04, 17.97], [-0.0, 4.57, 17.97], [-4.3, 0.0, 20.12], [-2.15, 1.52, 20.12], [-2.15, 3.04, 22.27], [-4.3, 4.57, 22.27], [-4.35, 0.07, 24.34], [-2.16, 1.53, 24.45], [-2.16, 3.21, 26.49], [-4.38, 4.53, 26.44], [-4.37, 0.27, 28.21], [-2.15, 1.58, 28.59], [-12.91, 0.43, 7.69], [-10.76, 1.72, 6.96], [-10.75, 3.03, 9.27], [-12.91, 4.55, 9.39], [-12.91, 0.02, 11.54], [-10.76, 1.55, 11.48], [-10.76, 3.04, 13.66], [0.0, 4.57, 13.66], [-8.61, 6.09, 15.81], [-10.76, 1.52, 15.81], [-10.76, 3.04, 17.97], [-8.61, 4.57, 17.97], [0.0, 0.0, 20.12], [-10.76, 1.52, 20.12], [-10.76, 3.04, 22.27], [0.0, 4.57, 22.27], [-12.88, 0.07, 24.34], [-10.72, 1.55, 24.45], [-10.72, 2.98, 26.66], [-12.86, 4.53, 26.43], [-12.85, 0.26, 28.2], [-10.86, 1.65, 28.93], [-11.84, 5.16, 49.04], [-8.61, 5.16, 47.62], [-11.85, 0.61, 48.02], [-9.82, 0.59, 47.92], [-7.4, 0.59, 47.93], [-11.84, 5.15, 46.53], [-8.6, 5.16, 45.83], [-11.73, 5.17, 44.7], [-8.49, 0.59, 44.48], [-6.67, 0.58, 44.59], [-10.54, 0.59, 44.6], [-8.6, 5.16, 43.33], [-11.84, 5.15, 42.62], [-8.61, 5.16, 41.37], [-11.83, 0.59, 41.37], [-9.87, 0.58, 41.37], [-7.35, 0.59, 41.37], [-11.83, 5.16, 40.11], [-8.61, 5.15, 39.41], [-11.83, 5.16, 38.15], [-8.61, 0.59, 38.15], [-6.64, 0.58, 38.15], [-10.58, 0.59, 38.15], [-8.6, 5.16, 36.89], [-11.84, 5.15, 36.19], [-8.53, 5.2, 34.92], [-11.73, 0.6, 35.04], [-9.89, 0.58, 34.94], [-7.32, 0.6, 34.93], [-11.88, 5.15, 33.71], [-8.62, 5.14, 33.03], [-11.83, 5.17, 31.93], [-8.62, 0.71, 31.87], [-6.63, 0.56, 31.76], [-10.61, 0.55, 31.75], [-8.62, 5.23, 30.49], [-5.38, 5.16, 49.04], [-2.16, 5.16, 47.62], [-5.39, 0.61, 48.02], [-3.36, 0.59, 47.92], [-0.94, 0.59, 47.93], [-5.38, 5.15, 46.53], [-2.15, 5.16, 45.83], [-5.27, 5.17, 44.7], [-2.03, 0.59, 44.48], [-0.21, 0.58, 44.59], [-4.09, 0.59, 44.6], [-2.15, 5.16, 43.33], [-5.38, 5.15, 42.62], [-2.15, 5.16, 41.37], [-5.38, 0.59, 41.37], [-3.41, 0.58, 41.37], [-0.89, 0.59, 41.37], [-5.38, 5.16, 40.11], [-2.15, 5.15, 39.41], [-5.38, 5.16, 38.15], [-2.15, 0.59, 38.15], [-0.18, 0.58, 38.15], [-4.12, 0.59, 38.15], [-2.15, 5.16, 36.89], [-5.38, 5.15, 36.19], [-2.07, 5.16, 34.97], [-5.28, 0.6, 35.04], [-3.42, 0.57, 34.92], [-0.89, 0.58, 34.92], [-5.33, 5.15, 33.7], [-2.16, 5.16, 32.91], [-5.41, 5.17, 31.93], [-2.16, 0.59, 31.77], [-0.16, 0.58, 31.51], [-4.17, 0.58, 31.51], [-2.16, 5.15, 30.39], [-11.84, 2.12, 49.04], [-8.61, 2.12, 47.62], [-11.85, 3.66, 48.02], [-9.82, 3.63, 47.92], [-7.4, 3.64, 47.93], [-11.84, 2.1, 46.53], [-8.6, 2.11, 45.83], [-11.73, 2.12, 44.7], [-8.49, 3.64, 44.48], [-6.67, 3.63, 44.59], [-10.54, 3.63, 44.6], [-8.6, 2.11, 43.33], [-11.84, 2.11, 42.62], [-8.61, 2.11, 41.37], [-11.83, 3.63, 41.37], [-9.87, 3.63, 41.37], [-7.35, 3.64, 41.37], [-11.83, 2.11, 40.11], [-8.61, 2.11, 39.41], [-11.83, 2.11, 38.15], [-8.61, 3.63, 38.15], [-6.64, 3.63, 38.15], [-10.58, 3.64, 38.15], [-8.6, 2.11, 36.89], [-11.84, 2.11, 36.19], [-8.5, 2.16, 34.97], [-11.72, 3.63, 35.04], [-9.89, 3.63, 34.96], [-7.31, 3.64, 34.95], [-11.85, 2.12, 33.65], [-8.63, 2.15, 33.07], [-11.84, 2.14, 31.82], [-8.62, 3.72, 31.56], [-6.62, 3.68, 31.66], [-10.62, 3.68, 31.65], [-8.62, 2.12, 30.63], [-5.38, 2.12, 49.04], [-2.16, 2.12, 47.62], [-5.39, 3.66, 48.02], [-3.36, 3.63, 47.92], [-0.94, 3.64, 47.93], [-5.38, 2.1, 46.53], [-2.15, 2.11, 45.83], [-5.27, 2.12, 44.7], [-2.03, 3.64, 44.48], [-0.21, 3.63, 44.59], [-4.09, 3.63, 44.6], [-2.15, 2.11, 43.33], [-5.38, 2.11, 42.62], [-2.15, 2.11, 41.37], [-5.38, 3.63, 41.37], [-3.41, 3.63, 41.37], [-0.89, 3.64, 41.37], [-5.38, 2.11, 40.11], [-2.15, 2.11, 39.41], [-5.38, 2.11, 38.15], [-2.15, 3.63, 38.15], [-0.18, 3.63, 38.15], [-4.12, 3.64, 38.15], [-2.15, 2.11, 36.89], [-5.38, 2.11, 36.19], [-2.07, 2.12, 34.91], [-5.29, 3.63, 35.04], [-3.41, 3.63, 34.91], [-0.89, 3.63, 34.91], [-5.34, 2.12, 33.65], [-2.16, 2.05, 32.92], [-5.39, 2.13, 31.82], [-2.16, 3.77, 31.46], [-0.15, 3.62, 31.53], [-4.17, 3.63, 31.52], [-2.16, 2.09, 30.32]], "relaxed_positions_A": [[-8.61, 0.43, 7.69], [-6.45, 1.72, 6.96], [-6.45, 3.03, 9.27], [-8.6, 4.55, 9.39], [-8.61, 0.02, 11.54], [-6.45, 1.55, 11.48], [-6.46, 3.04, 13.66], [-8.61, 4.57, 13.66], [-4.3, 6.09, 15.81], [-6.46, 1.52, 15.81], [-6.46, 3.04, 17.97], [-4.3, 4.57, 17.97], [-8.61, 0.0, 20.12], [-6.46, 1.52, 20.12], [-6.46, 3.04, 22.27], [-8.61, 4.57, 22.27], [-8.61, 6.02, 24.46], [-6.5, 1.53, 24.43], [-6.49, 2.96, 26.65], [-8.61, 4.56, 26.65], [-8.6, 0.24, 28.66], [-6.38, 1.68, 28.93], [-4.3, 0.43, 7.69], [-2.15, 1.72, 6.96], [-2.14, 3.03, 9.27], [-4.3, 4.55, 9.39], [-4.3, 0.02, 11.54], [-2.15, 1.55, 11.48], [-2.15, 3.04, 13.66], [-4.3, 4.57, 13.66], [0.0, 6.09, 15.81], [-2.15, 1.52, 15.81], [-2.15, 3.04, 17.97], [0.0, 4.57, 17.97], [-4.3, 0.0, 20.12], [-2.15, 1.52, 20.12], [-2.15, 3.04, 22.27], [-4.3, 4.57, 22.27], [-4.33, 0.06, 24.36], [-2.15, 1.54, 24.46], [-2.15, 3.22, 26.52], [-4.37, 4.54, 26.46], [-4.38, 0.23, 28.31], [-2.15, 1.55, 28.59], [-12.91, 0.43, 7.69], [-10.76, 1.72, 6.96], [-10.75, 3.03, 9.27], [-12.91, 4.55, 9.39], [-12.91, 0.02, 11.54], [-10.76, 1.55, 11.48], [-10.76, 3.04, 13.66], [0.0, 4.57, 13.66], [-8.61, 6.09, 15.81], [-10.76, 1.52, 15.81], [-10.76, 3.04, 17.97], [-8.61, 4.57, 17.97], [0.0, 0.0, 20.12], [-10.76, 1.52, 20.12], [-10.76, 3.04, 22.27], [0.0, 4.57, 22.27], [-12.88, 0.06, 24.36], [-10.72, 1.54, 24.43], [-10.72, 2.96, 26.66], [-12.84, 4.54, 26.46], [-12.82, 0.23, 28.32], [-10.83, 1.68, 28.93], [-11.82, 5.16, 49.08], [-8.6, 5.16, 47.65], [-11.84, 0.61, 48.05], [-9.81, 0.59, 47.96], [-7.39, 0.59, 47.96], [-11.83, 5.14, 46.56], [-8.59, 5.15, 45.87], [-11.72, 5.16, 44.73], [-8.48, 0.59, 44.51], [-6.65, 0.58, 44.62], [-10.53, 0.58, 44.64], [-8.59, 5.15, 43.36], [-11.83, 5.15, 42.66], [-8.59, 5.15, 41.4], [-11.82, 0.58, 41.4], [-9.85, 0.58, 41.4], [-7.34, 0.59, 41.4], [-11.82, 5.15, 40.15], [-8.6, 5.15, 39.44], [-11.82, 5.15, 38.18], [-8.59, 0.58, 38.18], [-6.63, 0.58, 38.18], [-10.56, 0.59, 38.18], [-8.59, 5.15, 36.93], [-11.83, 5.15, 36.22], [-8.6, 5.16, 34.94], [-11.83, 0.59, 35.05], [-9.88, 0.59, 34.96], [-7.31, 0.58, 34.96], [-11.87, 5.15, 33.71], [-8.6, 5.14, 33.03], [-11.8, 5.16, 31.93], [-8.6, 0.7, 31.9], [-6.61, 0.56, 31.74], [-10.58, 0.56, 31.74], [-8.6, 5.22, 30.48], [-5.37, 5.16, 49.08], [-2.15, 5.16, 47.65], [-5.38, 0.61, 48.05], [-3.35, 0.59, 47.96], [-0.93, 0.59, 47.96], [-5.37, 5.14, 46.56], [-2.13, 5.15, 45.87], [-5.26, 5.16, 44.73], [-2.02, 0.59, 44.51], [-0.2, 0.58, 44.62], [-4.08, 0.58, 44.64], [-2.14, 5.15, 43.36], [-5.37, 5.15, 42.66], [-2.14, 5.15, 41.4], [-5.37, 0.58, 41.4], [-3.4, 0.58, 41.4], [-0.88, 0.59, 41.4], [-5.36, 5.15, 40.15], [-2.14, 5.15, 39.44], [-5.37, 5.15, 38.18], [-2.14, 0.58, 38.18], [-0.17, 0.58, 38.18], [-4.11, 0.59, 38.18], [-2.14, 5.15, 36.93], [-5.37, 5.15, 36.22], [-2.15, 5.15, 34.99], [-5.38, 0.59, 35.05], [-3.41, 0.58, 34.95], [-0.87, 0.58, 34.95], [-5.32, 5.15, 33.71], [-2.14, 5.16, 32.9], [-5.39, 5.16, 31.93], [-2.14, 0.59, 31.78], [-0.13, 0.58, 31.49], [-4.15, 0.58, 31.48], [-2.14, 5.16, 30.38], [-11.82, 2.11, 49.08], [-8.6, 2.11, 47.65], [-11.84, 3.65, 48.05], [-9.81, 3.63, 47.96], [-7.39, 3.63, 47.96], [-11.83, 2.1, 46.56], [-8.59, 2.11, 45.87], [-11.72, 2.12, 44.73], [-8.48, 3.63, 44.51], [-6.65, 3.62, 44.62], [-10.53, 3.63, 44.64], [-8.59, 2.11, 43.36], [-11.83, 2.11, 42.66], [-8.59, 2.11, 41.4], [-11.82, 3.63, 41.4], [-9.85, 3.62, 41.4], [-7.34, 3.63, 41.4], [-11.82, 2.11, 40.15], [-8.6, 2.11, 39.44], [-11.82, 2.11, 38.18], [-8.59, 3.63, 38.18], [-6.63, 3.62, 38.18], [-10.56, 3.63, 38.18], [-8.59, 2.11, 36.93], [-11.83, 2.11, 36.22], [-8.61, 2.13, 34.99], [-11.83, 3.62, 35.05], [-9.88, 3.63, 34.98], [-7.31, 3.63, 34.98], [-11.85, 2.11, 33.66], [-8.59, 2.15, 33.07], [-11.83, 2.13, 31.84], [-8.6, 3.7, 31.56], [-6.59, 3.68, 31.64], [-10.6, 3.68, 31.64], [-8.6, 2.11, 30.63], [-5.37, 2.11, 49.08], [-2.15, 2.11, 47.65], [-5.38, 3.65, 48.05], [-3.35, 3.63, 47.96], [-0.93, 3.63, 47.96], [-5.37, 2.1, 46.56], [-2.13, 2.11, 45.87], [-5.26, 2.12, 44.73], [-2.02, 3.63, 44.51], [-0.2, 3.62, 44.62], [-4.08, 3.63, 44.64], [-2.14, 2.11, 43.36], [-5.37, 2.11, 42.66], [-2.14, 2.11, 41.4], [-5.37, 3.63, 41.4], [-3.4, 3.62, 41.4], [-0.88, 3.63, 41.4], [-5.36, 2.11, 40.15], [-2.14, 2.11, 39.44], [-5.37, 2.11, 38.18], [-2.14, 3.63, 38.18], [-0.17, 3.62, 38.18], [-4.11, 3.63, 38.18], [-2.14, 2.11, 36.93], [-5.37, 2.11, 36.22], [-2.15, 2.11, 34.93], [-5.38, 3.62, 35.05], [-3.4, 3.62, 34.94], [-0.88, 3.62, 34.94], [-5.34, 2.11, 33.66], [-2.14, 2.05, 32.91], [-5.36, 2.13, 31.84], [-2.14, 3.78, 31.47], [-0.14, 3.63, 31.53], [-4.14, 3.64, 31.53], [-2.14, 2.1, 30.3]], "largest_force_eV_per_A": 0.048}, "notes_on_the_results": {"warnings": ["r²SCAN all but closes InAs's gap, so its edges are less sure.", "The slab of TiO₂ carries a field, by which its levels are put 0.24 eV lower at the interface than in its middle. The values are less sure for that.", "The joined cell has next to no gap in r²SCAN, so the offsets depend on how the states there are filled."]}, "run_times": ["structure search with the learned potential PET-MAD and D3 (210 atoms): 376 s on 16 vCPUs (AMD EPYC).", "r²SCAN+rVV10 potentials and edges of a bulk crystal in our DFT code, 2 runs (2 to 6 atoms): 4 s each on 16 vCPUs (AMD EPYC).", "HSE06 band edges of a bulk crystal in our DFT code, 2 runs (2 to 6 atoms): 6 s each on 16 vCPUs (AMD EPYC).", "r²SCAN+rVV10 relaxation of a slab in our DFT code, 3 runs (66 to 210 atoms): 69 to 2,363 s each on 16 vCPUs (AMD EPYC, Intel Xeon).", "r²SCAN+rVV10 single point of a slab in our DFT code, 3 runs (66 to 210 atoms): 53 to 461 s each on 16 vCPUs (AMD EPYC)."]}